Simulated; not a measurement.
{"formula": "TaNiSe5", "space_group": "Cmcm", "property": "plasma frequency and Fermi velocity", "method": {"name": "r²SCAN+rVV10", "program": "The DFT code and BoltzTraP2 26.3.1", "known_error": "In our tests on 28 metals, its plasma frequencies missed the measured ones by 13% in the median and were mostly too high, most of all in the magnets Fe and FeSn, at 1.7 and 2.6 times the measured."}, "notes": ["BoltzTraP2 interpolated the bands from 905 irreducible k-points. The sums over the Fermi surface are at 300 K, without spin–orbit coupling. The plasma frequency is Drude's, unscreened. All electrons are taken to have one mean free path λ, which isn't calculated. Correlations that make electrons heavier are left out."], "structure": {"cell": {"a": 3.437, "b": 12.641, "c": 13.788}, "sites": [["Ni", "4a", 0, 0, 0], ["Ta", "4c", 0, 0.4941, 0.25], ["Se", "4c", 0, 0.8391, 0.25], ["Se", "8f", 0, 0.1023, 0.1441], ["Se", "8f", 0, 0.3969, 0.0742]], "relaxed_in": "r²SCAN+rVV10", "starting_structure": "a guess, made by putting other elements into another crystal's structure, and relaxing or resizing it with learned potentials"}, "values": {"plasma_frequency_eV": 3.05, "rms_fermi_velocity_1e5_m_per_s": 5.97, "resistivity_times_mean_free_path_1e-16_ohm_m2": 33.9, "lowest_plasma_frequency_eV": 0.8, "highest_plasma_frequency_eV": 4.46, "resistivity_times_mean_free_path_along_best_axis_1e-16_ohm_m2": 17.2, "resistivity_times_mean_free_path_along_worst_axis_1e-16_ohm_m2": 305}, "ground_state": {"method": "r²SCAN+rVV10", "program": "dft", "energy_above_hull_meV_per_atom": 6, "magnetic_order": "none"}, "notes_on_the_results": {"notes": ["The plasma frequency is 4.46 eV along a, 2.70 along c and 0.80 along b, with a root mean square of 3.05. On their own k-mesh, these sums have 0.21 states per eV and atom at the Fermi level.", "The resistivity times λ is 17.2 × 10⁻¹⁶ Ω m² along a, 36.8 along c and 305 along b, with a harmonic mean of 33.9."]}, "run_times": {"this_property": ["r²SCAN+rVV10 single point with band energies, 7 runs (14 atoms, 225 k-points): from 17 s (bands at 68 k-points) to 57 s (bands at 905 k-points) on 16 vCPUs (AMD EPYC), summing to 3.7 min.", "BoltzTraP2, band interpolation and Boltzmann transport, 4 runs (14 atoms, 8 bands): from 4 s (68 irreducible k-points) to 6 s (905 irreducible k-points) on 4 vCPUs (AMD EPYC), summing to 18 s.", "Together these used 61 vCPU-minutes."]}}